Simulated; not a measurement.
{"formula": "Ce6CdSi2S14", "space_group": "P3", "property": "Bader charges", "method": {"name": "r²SCAN, with Bader's analysis of the density", "program": "our DFT code", "known_error": "In our tests on over 100 crystals, our DFT code's and VASP's mean charges of an element differed by 0.01 e in the median, and by about 0.3 e at most, in perchlorates, where our DFT code's match a calculation with all the electrons."}, "notes": ["Sites are numbered by element in the order of the structure's list, and are given only where an element's atoms differ by 0.05 e or more.", "A Bader charge is not an oxidation state: in a salt it's usually smaller, and in an alloy it also counts how the atoms share the space.", "Our own script averages the atoms' charges, and gives any maximum of the density on a bond between two like atoms of a non-metal or metalloid to those atoms.", "The remaining notes are on the crystal's structure and ground state.", "r²SCAN leaves the 4f electron of trivalent Ce at the Fermi level, which can make an insulator a metal. A partly filled 4f shell has several states in r²SCAN, and a calculation can end in one that is up to 0.1 eV per atom above the lowest.", "r²SCAN can choose the wrong magnetic order, or give one to a crystal that really has none."], "caution": "The crystal's structure or ground state is in some doubt; see the notes after the results.", "structure": {"cell": {"a": 10.311, "c": 5.761}, "sites": [["Ce", "3d", 0.1238, 0.3578, 0], ["Ce", "3d", 0.3579, 0.2335, 0.4945], ["Cd", "1a", 0, 0, 0.7583], ["Si", "1b", "1/3", "2/3", 0.4137], ["Si", "1c", "2/3", "1/3", 0.9063], ["S", "1b", "1/3", "2/3", 0.778], ["S", "1c", "2/3", "1/3", 0.2712], ["S", "3d", 0.0878, 0.2537, 0.5188], ["S", "3d", 0.1153, 0.5905, 0.272], ["S", "3d", 0.2527, 0.1675, 0.0067], ["S", "3d", 0.5248, 0.115, 0.7662]], "relaxed_in": "r²SCAN", "starting_structure": "a guess, made by putting other elements into another crystal's structure, and relaxing or resizing it with learned potentials"}, "values": {"mean_charges_e": {"Ce": 1.93, "Cd": 0.91, "Si": 2.71, "S": -1.28}, "charges_of_unlike_sites_e": {"S1": -1.37, "S2": -1.38, "S3": -1.19, "S4": -1.33, "S5": -1.2, "S6": -1.33}, "mean_basin_volumes_Å3": {"Ce": 20.0, "Cd": 15.8, "Si": 5.4, "S": 27.4}}, "ground_state": {"method": "r²SCAN", "program": "our DFT code", "energy_above_hull_meV_per_atom": 0, "magnetic_order": "ferromagnetic", "kind_of_order_is_decided_in_this_method": false}, "notes_on_the_results": {"notes": ["The remaining notes are on the crystal's structure and ground state.", "The magnetic order is undecided, since the lowest states are too close to rank with confidence.", "Beside the open 4f shell of trivalent Ce, the gap in r²SCAN usually opens at the 4f levels, and one of this size was typically a third of HSE06's in our tests."]}, "run_times": {"this_property": ["Our DFT code, r²SCAN single point with Bader charges (23 atoms, 112 k-points, spin-polarised): 28 min on 16 vCPUs (Intel Xeon)."]}}